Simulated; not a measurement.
{"formula": "WSb2O6", "space_group": "Aea2", "property": "elastic stiffness", "method": {"name": "r²SCAN, from the stresses under small strains with the atoms relaxed, at 0 K", "program": "dft", "known_error": "In our tests of r²SCAN on semiconductors and insulators without moments, the bulk modulus was typically 6% from the measured one (167 crystals), and the shear modulus 4%, mostly too high (57)."}, "notes": ["The values leave out spin–orbit coupling.", "The remaining notes are on the crystal's structure and ground state.", "The gap in r²SCAN is typically 20 to 30% too narrow, by our tests."], "caution": "Some of these results are doubtful; see the notes after them.", "values": {"bulk_modulus_GPa": null, "shear_modulus_GPa": null, "young_modulus_GPa": null, "poisson_ratio": null, "elastically_stable": null, "elastic_constants_GPa": null, "density_g_per_cm3": 6.77}, "measured": ["Measured on (SbO)2WO4 (tungstibite, P21212): density 6.9 g/cm³ (single crystal)."], "structure": {"cell": {"a": 5.105, "b": 18.232, "c": 5.513}, "sites": [["W", "4a", 0, 0, 0], ["Sb", "8b", 0.0586, 0.1672, 0.466], ["O", "8b", 0.1439, 0.0938, 0.0595], ["O", "8b", 0.1773, 0.2197, 0.7678], ["O", "8b", 0.2471, 0.4708, 0.2899]], "relaxed_in": "r²SCAN", "starting_structure": "a guess, made by putting other elements into another crystal's structure, and relaxing or resizing it with learned potentials"}, "ground_state": {"method": "r²SCAN", "program": "dft", "energy_above_hull_meV_per_atom": 23, "magnetic_order": "none"}, "notes_on_the_results": {"notes": ["A strain of about 1% moves atoms by up to 0.22 Å, too far for the stresses to be taken as linear in it, so there are no reliable elastic constants. The crystal is very soft along that motion, or unstable. Atoms of the site O3, counting that element's sites in the structure's order, move furthest, one of them roughly along [10−1], under the strain ε₁ = −1%, ε₄ = +1.5% (x along a and y in the plane of a and b).", "A linear fit to the stresses all the same gives, in GPa, C₁₁ = 75.1, C₁₂ = 39.9, C₁₃ = 6.7, C₂₂ = 72.3, C₂₃ = −10.1, C₃₃ = 139, C₄₄ = −107, C₅₅ = 25.9, C₆₆ = 31.9 (atoms relaxed under strains of about 1%, x along a and y in the plane of a and b). By those the crystal would be mechanically unstable, but such a fit can't show that it is. These numbers may be far off, and don't count as results.", "The remaining notes are on the crystal's structure and ground state.", "The crystal lies 23 meV per atom above another structure of this formula, in space group P-1."]}, "run_times": {"this_property": ["r²SCAN relaxation in a fixed cell for the elastic constants, 6 runs (18 atoms, 80 k-points): from 14 s (7 steps) to 49 s (11 steps) on 16 vCPUs, summing to 3.3 min."]}}